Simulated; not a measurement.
{"series": "incorporation of an adatom, as the strain changes (dopant: P; crystal: Si; face: (001)-2×1; cover: none)", "what_changes": "the strain", "about": "These values are gathered from the members' own records, and the series may have further members that aren't given here. A pair of members is compared in the methods that have both. The methods disagree on it if two put it in opposite orders, each by more than any stated margin, and it's otherwise too close to tell if one is within that margin. Signs are counted likewise. A percentage is null where the mean size is within the margin. Agreement between methods doesn't show that they're right.", "quantities": [{"quantity": "the incorporation energy, in eV", "methods_and_checks": ["Plane-wave PAW DFT on slabs in the DFT code, with no zero-point terms. A learned potential proposed the structures, r²SCAN+rVV10 converged them, and any other method is a single point on those. This sort of energy hasn't been checked against measurements. RPBE has no dispersion term, so can put a state that dispersion binds, as it does a large adsorbed molecule, far too high. The methods' agreement is therefore also counted without it."], "members": [{"member": "strained by −3.0% in its plane", "r²SCAN+rVV10": -0.5, "HSE06-D3(BJ)": -0.47, "rev-vdW-DF2": -0.46, "RPBE": -0.43}, {"member": "strained by −1.5% in its plane", "r²SCAN+rVV10": -0.45, "HSE06-D3(BJ)": -0.42, "rev-vdW-DF2": -0.41, "RPBE": -0.39}, {"member": "none", "r²SCAN+rVV10": -0.4, "HSE06-D3(BJ)": -0.37, "rev-vdW-DF2": -0.36, "RPBE": -0.34}, {"member": "strained by +1.5% in its plane", "r²SCAN+rVV10": -0.34, "HSE06-D3(BJ)": -0.32, "rev-vdW-DF2": -0.31, "RPBE": -0.3}, {"member": "strained by +3.0% in its plane", "note": "Its own record lists a doubt. In one of its states a bare dimer is flat, and the methods disagree on what that costs. The program warned of one of its states in rev-vdW-DF2.", "r²SCAN+rVV10": -0.31, "HSE06-D3(BJ)": -0.26, "rev-vdW-DF2": -0.2, "RPBE": -0.18}], "agreement": {"margin": 0.03, "all methods but RPBE": {"on_each_member's_sign": {"agree": 5, "disagree": 0}, "on_each_pair's_order": {"agree": 9, "disagree": 0, "too_close_to_tell": 1}}, "all methods": {"on_each_member's_sign": {"agree": 5, "disagree": 0}, "on_each_pair's_order": {"agree": 9, "disagree": 0, "too_close_to_tell": 1}}, "HSE06-D3(BJ) against r²SCAN+rVV10": {"on_each_member's_sign": {"agree": 5, "disagree": 0}, "on_each_pair's_order": {"agree": 9, "disagree": 0, "too_close_to_tell": 1}, "mean_difference": 0.032, "mean_absolute_difference_as_percent_of_the_mean_size": 8.0, "mean_absolute_difference_in_changes_between_members_as_percent_of_their_mean_size": 12.2}, "rev-vdW-DF2 against r²SCAN+rVV10": {"on_each_member's_sign": {"agree": 5, "disagree": 0}, "on_each_pair's_order": {"agree": 9, "disagree": 0, "too_close_to_tell": 1}, "mean_difference": 0.052, "mean_absolute_difference_as_percent_of_the_mean_size": 13.0, "mean_absolute_difference_in_changes_between_members_as_percent_of_their_mean_size": 32.7}, "RPBE against r²SCAN+rVV10": {"on_each_member's_sign": {"agree": 5, "disagree": 0}, "on_each_pair's_order": {"agree": 9, "disagree": 0, "too_close_to_tell": 1}, "mean_difference": 0.072, "mean_absolute_difference_as_percent_of_the_mean_size": 18.0, "mean_absolute_difference_in_changes_between_members_as_percent_of_their_mean_size": 38.8}}}]}